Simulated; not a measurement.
{"formula": "Mg3In13", "space_group": "P4/mmm", "property": "Bader charges", "method": {"name": "r²SCAN, with Bader's analysis of the density", "program": "our DFT code", "known_error": "In our tests on over 100 crystals, our DFT code's and VASP's mean charges of an element differed by 0.01 e in the median, and by about 0.3 e at most, in perchlorates, where our DFT code's match a calculation with all the electrons."}, "notes": ["Sites are numbered by element in the order of the structure's list, and are given only where an element's atoms differ by 0.05 e or more.", "A Bader charge is not an oxidation state: in a salt it's usually smaller, and in an alloy it also counts how the atoms share the space.", "Our own script averages the atoms' charges, and gives any maximum of the density on a bond between two like atoms of a non-metal or metalloid to those atoms.", "Electrons between the atoms, as in an electride, count as an atom's unless the density has a maximum there."], "structure": {"cell": {"a": 4.598, "c": 18.764}, "sites": [["Mg", "1a", 0, 0, 0], ["Mg", "2g", 0, 0, 0.2447], ["In", "1b", 0, 0, 0.5], ["In", "1c", 0.5, 0.5, 0], ["In", "1d", 0.5, 0.5, 0.5], ["In", "2h", 0.5, 0.5, 0.2449], ["In", "4i", 0, 0.5, 0.1224], ["In", "4i", 0, 0.5, 0.368]], "relaxed_in": "r²SCAN", "starting_structure": "a guess, made by putting other elements into another crystal's structure, and relaxing or resizing it with learned potentials"}, "values": {"mean_charges_e": {"Mg": 1.43, "In": -0.33}, "charges_of_unlike_sites_e": {"In1": 0.03, "In2": -0.46, "In3": 0.01, "In4": -0.51, "In5": -0.48, "In6": -0.23}, "mean_basin_volumes_Å3": {"Mg": 8.6, "In": 28.5}}, "ground_state": {"method": "r²SCAN", "program": "our DFT code", "energy_above_hull_meV_per_atom": 20, "magnetic_order": "none"}, "run_times": {"this_property": ["Our DFT code, r²SCAN single point with Bader charges (16 atoms, 256 k-points): 13 s on 16 vCPUs (AMD EPYC)."]}}